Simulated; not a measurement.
{"material": "P-3m1 CaMg₂N₂(0001) on Pnma MoO₃(100)", "family": "junctions of semiconductors and insulators", "design": {"substrate": "MoO3", "film": "CaMg2N2", "fit": 1}, "method": "One abrupt interface between two stoichiometric slabs in vacuum, at 0 K, with the film strained to the substrate. Indices are on the axes of each space group's standard setting. Each crystal was relaxed beforehand in r²SCAN+rVV10 in VASP. The learned potential PET-MAD ranked its faces and endings, and with D3 chose the arrangement, and but for magnetic metals and some other magnets set the film's thinning and inner displacements and each slab's far face, which DFT holds as they are. r²SCAN+rVV10 in our DFT code (PAW, 480 eV, dipole correction) relaxed up to 6 Å on each side of the interface, and the same atoms of each slab alone, for up to three pairs of endings. The values are those of the pair with the highest work of separation less the cost of its two cuts, which is the potential's less what the bare slabs gain in DFT. Band edges are those of the unstrained bulk crystals in HSE06, plus any spin–orbit shift from r²SCAN in VASP, lined up by the atoms' potentials in each slab's middle, and followed to the interface along any field there.", "check_against_measurements": {"summary": "The valence offsets were compared with published measurements on 103 pairs, whatever face was measured, and the conduction offsets on 40, many of them derived from measured gaps. They were 0.91 and 0.93 eV off (root mean square). Half of the valence offsets were within 0.38 eV, but 19 missed by over 1 eV, and the worst by 3.9 eV. Sorted afterwards, those with a face that is said to be made neutral by a partly filled plane, or with a warning of a field, did no better than predicting no change, and those with a gap of over 6 eV were about 1.2 eV off. The work and the dipole are unchecked. About a fifth of the library was added after this comparison: most of its magnets, ordered alloys and semimetals, every crystal of over 24 atoms, and those with Pr, Nd or a noble gas.", "properties": {"valence offset": {"bar": "missed, with a mean error in a change of 0.92 eV, against a bar of 0.35 and 1.76 for predicting no change", "least_change_taken_as_resolved": "0.95 eV"}, "conduction offset": {"bar": "missed, with a mean error in a change of 0.70 eV, against a bar of 0.35 and 1.42 for predicting no change", "least_change_taken_as_resolved": "0.95 eV"}}}, "warnings": ["Nothing tests how far the two crystals would react in time, or whether this interface could be grown. Other faces, endings or oxygen contents can give very different values."], "caution": "Some of these results are doubtful; see the notes after them.", "substrate": {"formula": "MoO3", "space_group": "Pnma", "lattice_lengths_A": [13.616, 3.687, 3.901], "face": "(100)", "cells_in_the_ending": 1, "outer_planes_before_relaxing": "O, MoO at 1.8 Å, O at 2.2 Å", "on_the_relaxed_bare_face": "each element's outermost atom lies at a depth of 0.0 Å for O and 1.7 Å for Mo", "hse06_gap_eV": 3.2, "r2scan_rvv10_gap_without_spin_orbit_coupling_eV": 2.25, "spin_orbit_coupling_included": true, "bare_ionisation_energy_eV": 9.57, "bare_electron_affinity_eV": 6.37}, "film": {"formula": "CaMg2N2", "space_group": "P-3m1", "lattice_lengths_A": [3.523, 3.523, 6.041], "face": "(0001)", "cells_in_the_ending": 1, "outer_planes_before_relaxing": "Mg, N at 0.6 Å, Ca at 2.2 Å", "on_the_relaxed_bare_face": "each element's outermost atom lies at a depth of 0.0 Å for Mg, 0.6 Å for N and 2.2 Å for Ca", "note": "The lattice lengths are the unstrained crystal's, and the bare levels the strained film's.", "hse06_gap_eV": 3.31, "r2scan_rvv10_gap_without_spin_orbit_coupling_eV": 2.78, "spin_orbit_coupling_included": false, "bare_ionisation_energy_eV": 3.81, "bare_electron_affinity_eV": 0.5}, "fit": "4 cells of CaMg₂N₂(0001) on 3 of MoO₃(100), with [11-20] along [010], in 43.2 Å² and 132 atoms; the film is strained by +4.7% and −4.1% in the plane and +0.2% along its normal", "values": {"valence_offset_eV": 2.61, "conduction_offset_eV": 2.72, "work_of_separation_J_per_m2": 1.11, "shortest_distance_across_A": 2.05, "interface_dipole_eV": -3.15, "alignment": "staggered (type II), with the lower conduction edge in MoO₃ and the higher valence edge in CaMg₂N₂"}, "standard_errors": {"valence_offset_eV": 0.2, "conduction_offset_eV": 0.2, "interface_dipole_eV": 0.2}, "definitions": {"valence_offset_eV": "The film's valence edge less the substrate's.", "conduction_offset_eV": "The film's conduction edge less the substrate's.", "work_of_separation_J_per_m2": "The energy to part the interface into two relaxed slabs, with the film still strained.", "shortest_distance_across_A": "The shortest distance between an atom of the substrate and one of the film.", "interface_dipole_eV": "How far joining raises the film's levels against the substrate's, from where a common vacuum level puts them.", "standard_errors": "Rough allowances for tied endings, a field in a slab, charge in r²SCAN's bands or a semimetal's gap on the k-mesh. They aren't statistical, and leave out the method's own error."}, "search": ["the learned potential PET-MAD, with D3's dispersion, relaxed 32 placings, and has a work of separation of 1.35 J/m² for this one", "MoO₃ ends, before relaxing and in one cell of its face, in O, MoO at 1.8 Å, O at 2.2 Å", "CaMg₂N₂ ends, before relaxing and in one cell of its face, in Mg, N at 0.6 Å, Ca at 2.2 Å"], "other_endings": [], "bonding": "shortest distance across 2.05 Å (Mg–O, the film's atom first); contacts within 1.17 times their covalent radii and 0.7 Å of both atoms' shortest: Mg–O 7.0 per nm² at 2.05–2.08 Å", "structure": {"cell_A": [[3.687, 0.0, 0.0], [0.0, 11.704, 0.0], [0.0, 0.0, 51.84]], "symbols": "O Mo O O O O Mo O O Mo O O O O Mo O O Mo O O O O Mo O O Mo O O O O Mo O O Mo O O O O Mo O O Mo O O O O Mo O O Mo O O O O Mo O O Mo O O O O Mo O O Mo O O O O Mo O Mg N Ca N Mg Mg N Ca N Mg Mg N Ca N Mg Mg N Ca N Mg Mg N Ca N Mg Mg N Ca N Mg Mg N Ca N Mg Mg N Ca N Mg Mg N Ca N Mg Mg N Ca N Mg Mg N Ca N Mg Mg N Ca N Mg", "substrate_atoms": 72, "positions_from_the_learned_potential_A": [[0.92, 0.11, 6.73], [0.92, 0.28, 8.38], [0.92, 2.02, 8.6], [2.76, 11.69, 8.93], [0.92, 3.9, 10.76], [2.76, 1.88, 11.06], [2.76, 3.61, 11.29], [2.77, 3.77, 12.96], [0.92, 1.82, 13.55], [0.92, 1.65, 15.22], [0.92, 3.82, 15.44], [2.77, 1.95, 15.75], [0.92, 1.95, 17.57], [2.77, 0.08, 17.87], [2.77, 2.25, 18.1], [2.77, 2.08, 19.76], [0.92, 0.13, 20.36], [0.89, 0.29, 22.01], [0.92, 2.02, 22.27], [2.73, 0.01, 22.61], [0.97, 3.91, 24.54], [2.77, 1.89, 24.76], [2.83, 3.61, 24.97], [2.95, 3.72, 26.71], [0.92, 4.01, 6.73], [0.92, 4.18, 8.38], [0.92, 5.92, 8.6], [2.76, 3.89, 8.93], [0.92, 7.8, 10.76], [2.76, 5.78, 11.06], [2.76, 7.51, 11.29], [2.77, 7.67, 12.96], [0.92, 5.72, 13.55], [0.92, 5.55, 15.22], [0.92, 7.72, 15.44], [2.77, 5.85, 15.75], [0.92, 5.85, 17.57], [2.77, 3.98, 17.87], [2.77, 6.15, 18.1], [2.77, 5.99, 19.76], [0.92, 4.04, 20.36], [0.95, 4.19, 22.01], [0.94, 5.93, 22.26], [2.79, 3.92, 22.65], [0.94, 7.78, 24.4], [2.78, 5.79, 24.88], [2.79, 7.54, 24.87], [2.83, 7.9, 26.57], [0.92, 7.92, 6.73], [0.92, 8.09, 8.38], [0.92, 9.82, 8.6], [2.76, 7.79, 8.93], [0.92, 0.0, 10.76], [2.76, 9.68, 11.06], [2.76, 11.41, 11.29], [2.77, 11.57, 12.96], [0.92, 9.62, 13.55], [0.92, 9.45, 15.22], [0.92, 11.62, 15.44], [2.77, 9.75, 15.75], [0.92, 9.75, 17.57], [2.77, 7.89, 17.87], [2.77, 10.05, 18.1], [2.77, 9.89, 19.76], [0.92, 7.94, 20.36], [0.93, 8.09, 22.01], [0.92, 9.82, 22.26], [2.78, 7.79, 22.63], [0.87, 0.01, 24.38], [2.76, 9.69, 24.64], [2.69, 11.42, 24.84], [2.52, 11.55, 26.57], [1.61, 3.99, 45.11], [3.46, 3.05, 44.52], [3.46, 4.93, 42.91], [1.61, 3.86, 41.27], [3.45, 2.94, 40.73], [1.61, 3.83, 39.05], [3.46, 2.92, 38.49], [3.45, 4.84, 36.87], [1.61, 3.83, 35.24], [3.45, 2.91, 34.68], [1.61, 3.79, 32.98], [3.45, 2.89, 32.51], [3.46, 4.7, 30.81], [1.57, 3.73, 29.37], [3.42, 2.82, 28.54], [3.46, 1.06, 45.11], [1.61, 0.12, 44.52], [1.62, 2.0, 42.91], [3.45, 0.94, 41.27], [1.61, 0.02, 40.73], [3.46, 0.91, 39.05], [1.61, 11.7, 38.49], [1.61, 1.91, 36.87], [3.45, 0.9, 35.24], [1.61, 11.69, 34.68], [3.45, 0.87, 32.96], [1.61, 11.67, 32.49], [1.61, 1.77, 30.74], [3.49, 0.83, 29.28], [1.67, 11.55, 28.46], [1.61, 9.84, 45.11], [3.46, 8.9, 44.52], [3.46, 10.78, 42.91], [1.61, 9.72, 41.27], [3.45, 8.8, 40.73], [1.61, 9.69, 39.05], [3.46, 8.77, 38.49], [3.45, 10.69, 36.87], [1.61, 9.68, 35.24], [3.45, 8.76, 34.68], [1.61, 9.66, 32.95], [3.46, 8.75, 32.48], [3.47, 10.56, 30.69], [1.59, 9.57, 29.24], [3.4, 8.56, 28.46], [3.46, 6.91, 45.11], [1.61, 5.97, 44.52], [1.62, 7.86, 42.91], [3.45, 6.79, 41.27], [1.61, 5.87, 40.73], [3.46, 6.76, 39.05], [1.61, 5.84, 38.49], [1.61, 7.76, 36.87], [3.45, 6.75, 35.24], [1.61, 5.84, 34.68], [3.45, 6.73, 32.97], [1.61, 5.82, 32.5], [1.6, 7.65, 30.74], [3.47, 6.62, 29.29], [1.64, 5.65, 28.59]], "relaxed_positions_A": [[0.92, 0.11, 6.73], [0.92, 0.28, 8.38], [0.92, 2.02, 8.6], [2.76, 11.69, 8.93], [0.92, 3.9, 10.76], [2.76, 1.88, 11.06], [2.76, 3.61, 11.29], [2.77, 3.77, 12.96], [0.92, 1.82, 13.55], [0.92, 1.65, 15.22], [0.92, 3.82, 15.44], [2.77, 1.95, 15.75], [0.92, 1.95, 17.57], [2.77, 0.08, 17.87], [2.77, 2.25, 18.1], [2.77, 2.08, 19.76], [0.92, 0.13, 20.36], [0.89, 0.31, 22.01], [0.91, 2.05, 22.23], [2.73, 0.04, 22.57], [0.96, 3.89, 24.37], [2.76, 1.92, 24.74], [2.82, 3.72, 24.92], [2.97, 3.75, 26.65], [0.92, 4.01, 6.73], [0.92, 4.18, 8.38], [0.92, 5.92, 8.6], [2.76, 3.89, 8.93], [0.92, 7.8, 10.76], [2.76, 5.78, 11.06], [2.76, 7.51, 11.29], [2.77, 7.67, 12.96], [0.92, 5.72, 13.55], [0.92, 5.55, 15.22], [0.92, 7.72, 15.44], [2.77, 5.85, 15.75], [0.92, 5.85, 17.57], [2.77, 3.98, 17.87], [2.77, 6.15, 18.1], [2.77, 5.99, 19.76], [0.92, 4.04, 20.36], [0.94, 4.2, 22.02], [0.94, 5.94, 22.23], [2.79, 3.95, 22.59], [0.94, 7.74, 24.35], [2.78, 5.81, 24.88], [2.78, 7.64, 24.87], [2.84, 7.92, 26.58], [0.92, 7.92, 6.73], [0.92, 8.09, 8.38], [0.92, 9.82, 8.6], [2.76, 7.79, 8.93], [0.92, 0.0, 10.76], [2.76, 9.68, 11.06], [2.76, 11.41, 11.29], [2.77, 11.57, 12.96], [0.92, 9.62, 13.55], [0.92, 9.45, 15.22], [0.92, 11.62, 15.44], [2.77, 9.75, 15.75], [0.92, 9.75, 17.57], [2.77, 7.89, 17.87], [2.77, 10.05, 18.1], [2.77, 9.89, 19.76], [0.92, 7.94, 20.36], [0.93, 8.1, 22.02], [0.92, 9.84, 22.23], [2.77, 7.83, 22.59], [0.86, -0.01, 24.32], [2.75, 9.73, 24.67], [2.69, 11.52, 24.84], [2.49, 11.61, 26.56], [1.61, 4.02, 45.11], [3.45, 3.08, 44.53], [3.45, 4.96, 42.92], [1.61, 3.9, 41.28], [3.45, 2.98, 40.74], [1.61, 3.87, 39.05], [3.45, 2.95, 38.49], [3.45, 4.87, 36.87], [1.61, 3.86, 35.24], [3.45, 2.95, 34.68], [1.6, 3.82, 32.98], [3.45, 2.92, 32.48], [3.45, 4.74, 30.8], [1.57, 3.77, 29.33], [3.41, 2.87, 28.48], [3.45, 1.1, 45.11], [1.61, 0.16, 44.53], [1.61, 2.04, 42.92], [3.45, 0.97, 41.28], [1.6, 0.05, 40.74], [3.45, 0.94, 39.05], [1.61, 11.73, 38.49], [1.6, 1.94, 36.87], [3.45, 0.94, 35.24], [1.61, 11.72, 34.68], [3.45, 0.9, 32.97], [1.61, 11.7, 32.46], [1.6, 1.82, 30.73], [3.49, 0.87, 29.26], [1.67, 11.59, 28.43], [1.61, 9.87, 45.11], [3.45, 8.94, 44.53], [3.45, 10.82, 42.92], [1.61, 9.75, 41.28], [3.45, 8.83, 40.74], [1.61, 9.72, 39.05], [3.45, 8.81, 38.49], [3.45, 10.72, 36.87], [1.61, 9.72, 35.24], [3.45, 8.8, 34.68], [1.61, 9.69, 32.96], [3.45, 8.78, 32.45], [3.47, 10.6, 30.7], [1.58, 9.6, 29.22], [3.4, 8.61, 28.43], [3.45, 6.95, 45.11], [1.61, 6.01, 44.53], [1.61, 7.89, 42.92], [3.45, 6.82, 41.28], [1.6, 5.9, 40.74], [3.45, 6.8, 39.05], [1.61, 5.88, 38.49], [1.6, 7.8, 36.87], [3.45, 6.79, 35.24], [1.61, 5.87, 34.68], [3.45, 6.76, 32.98], [1.6, 5.85, 32.47], [1.59, 7.69, 30.75], [3.47, 6.65, 29.28], [1.63, 5.71, 28.55]], "largest_force_eV_per_A": 0.083}, "notes_on_the_results": {"warnings": ["The slab of CaMg₂N₂ carries a field, by which its levels are put 0.19 eV higher at the interface than in its middle. The values are less sure for that.", "In r²SCAN's narrower gaps the two crystals' bands overlap, so charge that passes between them may make the offsets too small."]}, "run_times": ["structure search with the learned potential PET-MAD and D3 (132 atoms): 394 s on 16 vCPUs (AMD EPYC).", "r²SCAN+rVV10 potentials and edges of a bulk crystal in our DFT code, 2 runs (5 to 16 atoms): 5 to 6 s each on 16 vCPUs (AMD EPYC).", "HSE06 band edges of a bulk crystal in our DFT code, 2 runs (5 to 16 atoms): 5 to 13 s each on 16 vCPUs (AMD EPYC, Intel Xeon).", "r²SCAN+rVV10 relaxation of a slab in our DFT code, 3 runs (60 to 132 atoms): 51 to 1,408 s each on 16 vCPUs (AMD EPYC, Intel Xeon).", "r²SCAN+rVV10 single point of a slab in our DFT code, 3 runs (60 to 132 atoms): 17 to 216 s each on 16 vCPUs (AMD EPYC, Intel Xeon)."]}